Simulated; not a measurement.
{"series": "Single impacts of H at 5 eV on amorphous SiO₂, along the normal, aimed at a point 0.1 Å from the highest atom of the first element in the host's formula", "what_changes": "the surface's ending or coverage, and with it the atoms at the aim", "about": "These values are gathered from the members' own records, and the series may have further members that aren't given here. A pair of members is compared in the methods that have both. The methods disagree on it if two put it in opposite orders, each by more than any stated margin, and it's otherwise too close to tell if one is within that margin. Signs are counted likewise. A percentage is null where the mean size is within the margin. Agreement between methods doesn't show that they're right.", "quantities": [{"quantity": "the share of its energy that the projectile takes away, in %", "methods_and_checks": ["Each value is from one trajectory of a neutral atom into a slab at rest, by Born–Oppenheimer dynamics in VASP in the functional that is named. It hasn't been checked against measurements. The periodic cells are small, which can change what leaves and the damage. Such cells were tested against much larger ones with Ar, on a learned potential. Where either cell lost an atom off its top, both lost as many in about 70%. The counts of broken bonds differed by 28% of their mean. Bonds are judged by distance."], "members": [{"member": "a rearranged form of amorphous SiO₂ with F", "note": "In r²SCAN: The H is reflected, and keeps 4.43 eV (88.7% of its energy). Nothing else leaves within 82 fs. No bond is left broken or new.", "r²SCAN": 88.7}, {"member": "amorphous SiO₂ with 1.4 free OH per nm²", "note": "In r²SCAN: The H is reflected, and keeps 4.40 eV (88.0% of its energy). Nothing else leaves within 79 fs. No bond is left broken or new. Its own record lists a doubt.", "r²SCAN": 88.0}, {"member": "amorphous SiO₂ with 4.1 Si–CH₃ per nm²", "note": "In r²SCAN: The H is reflected, and keeps 4.45 eV (89.0% of its energy). Nothing else leaves within 83 fs. No bond is left broken or new.", "r²SCAN": 89.0}]}, {"quantity": "the projectile's greatest depth beneath the top layer of Si atoms, in Å", "methods_and_checks": ["Each value is from one trajectory of a neutral atom into a slab at rest, by Born–Oppenheimer dynamics in VASP in the functional that is named. It hasn't been checked against measurements. That layer's height is the one above which the slab at rest has about one such atom per 30 Å²."], "members": [{"member": "a rearranged form of amorphous SiO₂ with F", "note": "Its highest Si, which is bonded to 3 O and 1 F, lies 1.1 Å above that layer, and its highest atom of any kind 2.3 Å.", "r²SCAN": -2.3}, {"member": "amorphous SiO₂ with 1.4 free OH per nm²", "note": "Its highest Si, which is bonded to 4 O, lies 0.7 Å above that layer, and its highest atom of any kind 1.8 Å. Its own record lists a doubt.", "r²SCAN": -1.83}, {"member": "amorphous SiO₂ with 4.1 Si–CH₃ per nm²", "note": "Its highest Si, which is bonded to 1 C and 3 O, lies 0.6 Å above that layer, and its highest atom of any kind 2.8 Å.", "r²SCAN": -1.66}]}, {"quantity": "the greatest kinetic energy of any of the slab's atoms, in eV", "methods_and_checks": ["Each value is from one trajectory of a neutral atom into a slab at rest, by Born–Oppenheimer dynamics in VASP in the functional that is named. It hasn't been checked against measurements."], "members": [{"member": "a rearranged form of amorphous SiO₂ with F", "r²SCAN": 0.29}, {"member": "amorphous SiO₂ with 1.4 free OH per nm²", "note": "Its own record lists a doubt.", "r²SCAN": 0.22}, {"member": "amorphous SiO₂ with 4.1 Si–CH₃ per nm²", "r²SCAN": 0.16}]}, {"quantity": "the potential energy at the step with the greatest force on the projectile, in eV", "methods_and_checks": ["Single points in VASP on structures from one r²SCAN trajectory for each member, counted from the slab at rest and the projectile far away. All the methods share those structures, and what an impact leaves is partly chance, so their agreement doesn't make a jump between members a trend. No such energy has been checked against a measurement."], "members": [{"member": "a rearranged form of amorphous SiO₂ with F", "r²SCAN": 2.54, "r²SCAN+rVV10": 2.51, "PBEsol": 2.28, "RPBE": 2.64}, {"member": "amorphous SiO₂ with 1.4 free OH per nm²", "note": "Its own record lists a doubt.", "r²SCAN": 4.4, "r²SCAN+rVV10": 4.38, "PBEsol": 4.21, "RPBE": 4.56}, {"member": "amorphous SiO₂ with 4.1 Si–CH₃ per nm²", "r²SCAN": 3.99, "r²SCAN+rVV10": 3.97, "PBEsol": 3.81, "RPBE": 4.17}], "agreement": {"margin": 0.2, "all methods": {"on_each_member's_sign": {"agree": 3, "disagree": 0}, "on_each_pair's_order": {"agree": 3, "disagree": 0}}, "r²SCAN+rVV10 against r²SCAN": {"on_each_member's_sign": {"agree": 3, "disagree": 0}, "on_each_pair's_order": {"agree": 3, "disagree": 0}, "mean_difference": -0.0233, "mean_absolute_difference_as_percent_of_the_mean_size": 0.6, "mean_absolute_difference_in_changes_between_members_as_percent_of_their_mean_size": 0.5}, "PBEsol against r²SCAN": {"on_each_member's_sign": {"agree": 3, "disagree": 0}, "on_each_pair's_order": {"agree": 3, "disagree": 0}, "mean_difference": -0.21, "mean_absolute_difference_as_percent_of_the_mean_size": 5.8, "mean_absolute_difference_in_changes_between_members_as_percent_of_their_mean_size": 4.3}, "RPBE against r²SCAN": {"on_each_member's_sign": {"agree": 3, "disagree": 0}, "on_each_pair's_order": {"agree": 3, "disagree": 0}, "mean_difference": 0.147, "mean_absolute_difference_as_percent_of_the_mean_size": 4.0, "mean_absolute_difference_in_changes_between_members_as_percent_of_their_mean_size": 4.3}}}]}